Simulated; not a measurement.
{"formula": "Fr4Pd(PO4)2", "space_group": "P-1", "property": "Bader charges", "method": {"name": "r²SCAN, with Bader's analysis of the density", "program": "our DFT code", "known_error": "In our tests on over 100 crystals, our DFT code's and VASP's mean charges of an element differed by 0.01 e in the median, and by about 0.3 e at most, in perchlorates, where our DFT code's match a calculation with all the electrons."}, "notes": ["Sites are numbered by element in the order of the structure's list, and are given only where an element's atoms differ by 0.05 e or more.", "A Bader charge is not an oxidation state: in a salt it's usually smaller, and in an alloy it also counts how the atoms share the space.", "Our own script averages the atoms' charges, and gives any maximum of the density on a bond between two like atoms of a non-metal or metalloid to those atoms.", "The values leave out spin–orbit coupling.", "The remaining notes are on the crystal's structure and ground state.", "Nearly all the compounds of Fr from which the hull is built are copies of like elements' compounds, so a missing competing phase is likelier than usual.", "In our tests on compounds of Rh, Ir, Pd, Pt or Au with oxygen or a halogen, the gap in r²SCAN was typically 30 to 50% narrower than HSE06's, which may itself be too wide."], "caution": "The crystal's structure or ground state is in some doubt; see the notes after the results.", "structure": {"cell": {"a": 6.466, "b": 7.363, "c": 7.834, "alpha": 81.34, "beta": 71.22, "gamma": 72.56}, "sites": [["Fr", "2i", 0.2932, 0.7733, 0.5094], ["Fr", "2i", 0.3247, 0.2991, 0.1107], ["Pd", "1a", 0, 0, 0], ["P", "2i", 0.1324, 0.2436, 0.724], ["O", "2i", 0.1157, 0.7674, 0.1579], ["O", "2i", 0.1736, 0.2145, 0.5271], ["O", "2i", 0.2767, 0.0614, 0.8136], ["O", "2i", 0.183, 0.4224, 0.7539]], "relaxed_in": "r²SCAN", "starting_structure": "a guess, made by putting other elements into another crystal's structure, with its cell estimated from like compounds, by learned potentials and a fit to DFT's volumes"}, "values": {"mean_charges_e": {"Fr": 0.9, "Pd": 0.79, "P": 3.82, "O": -1.5}, "charges_of_unlike_sites_e": {"O1": -1.42, "O2": -1.59, "O3": -1.42, "O4": -1.59}, "mean_basin_volumes_Å3": {"Fr": 41.4, "Pd": 21.7, "P": 3.0, "O": 17.8}}, "ground_state": {"method": "r²SCAN", "program": "our DFT code", "energy_above_hull_meV_per_atom": 0, "magnetic_order": "none"}, "notes_on_the_results": {"notes": ["The remaining notes are on the crystal's structure and ground state.", "The crystal's relaxation moved far from the starting structure."]}, "run_times": {"this_property": ["Our DFT code, r²SCAN single point with Bader charges (15 atoms, 120 k-points): 43 s on 16 vCPUs (Intel Xeon)."]}}